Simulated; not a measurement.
{"series": "Selective deposition: InMe₃ [trimethylindium] on a layer of each inhibitor on amorphous HfO₂ with 6.7 OH per nm²", "what_changes": "the inhibitor", "about": "These values are gathered from the members' own records, and the series may have further members that aren't given here. A pair of members is compared in the methods that have both. The methods disagree on it if two put it in opposite orders, each by more than any stated margin, and it's otherwise too close to tell if one is within that margin. Signs are counted likewise. A percentage is null where the mean size is within the margin. Agreement between methods doesn't show that they're right.", "quantities": [{"quantity": "the whole precursor's adsorption energy on the full layer, in eV", "methods_and_checks": ["Plane-wave PAW DFT on slabs in the DFT code. Learned potentials proposed the structures, r²SCAN+rVV10 converged them, and any other method is a single point on those. Energies have no zero-point terms. Each member has the fastest of its searched reactions, by transition-state theory at 250 °C and 10 Pa, so the sort can change along the series. A product can fall back until its by-product leaves, or until a further step uses it up, which is assumed to take a second. An H atom that splits off an arriving molecule on a metal is assumed not to return. The layer is one packing in a small periodic cell, on an ideal slab, and a missing molecule repeats in every cell. A real layer has a range of gaps, and boundaries and dirt, and can spread aside to make room. A co-reactant can also change it, as by hydrolysing a silane's remaining ligands. So these numbers don't say whether a real film grows. No barrier in a layer has been checked against a measurement. Forty cases on layers were searched again, from another seed and with twice the effort. In r²SCAN+rVV10, 76 bound states moved by 0.06 eV on average (5% of the binding), and three were lower by 0.2 to 0.9 eV. 126 reactions' tops moved by 0.15 eV (13% of their mean distance from the gas's level): 12 were lower by 0.2 to 1.3 eV, and 14 higher by 0.2 to 1.0. So the fastest rate at 250 °C moved over a hundredfold on 17 of 75 faces. Both searches share their potentials and their rules for sites, and can miss the same path. These are calculated steps on ideal slabs, and no forecast of whether or where a film grows, even where the methods agree. A rule that we built on such steps called 22 of 50 published cases of selective deposition rightly (44%), where always saying “no selectivity” gets 25."], "members": [{"member": "BuSH [butanethiol]", "r²SCAN+rVV10": -0.96, "rev-vdW-DF2": -0.78, "optB88-vdW": -0.98, "HSE06-D3(BJ)": -0.96, "ωB97M-V": -0.94}, {"member": "SiMe₃(NMe₂) [(dimethylamino)trimethylsilane]", "r²SCAN+rVV10": -0.76, "rev-vdW-DF2": -0.34, "optB88-vdW": -0.65, "HSE06-D3(BJ)": -0.83, "ωB97M-V": -0.89}, {"member": "aniline", "r²SCAN+rVV10": -0.67, "rev-vdW-DF2": -0.53, "optB88-vdW": -0.74, "HSE06-D3(BJ)": -0.68, "ωB97M-V": -0.72}], "agreement": {"margin": 0.1, "all methods": {"on_each_member's_sign": {"agree": 3, "disagree": 0}, "on_each_pair's_order": {"agree": 1, "disagree": 1, "too_close_to_tell": 1}}, "rev-vdW-DF2 against r²SCAN+rVV10": {"on_each_member's_sign": {"agree": 3, "disagree": 0}, "on_each_pair's_order": {"agree": 2, "disagree": 0, "too_close_to_tell": 1}, "mean_difference": 0.247, "mean_absolute_difference_as_percent_of_the_mean_size": 31.0, "mean_absolute_difference_in_changes_between_members_as_percent_of_their_mean_size": 96.6}, "optB88-vdW against r²SCAN+rVV10": {"on_each_member's_sign": {"agree": 3, "disagree": 0}, "on_each_pair's_order": {"agree": 2, "disagree": 0, "too_close_to_tell": 1}, "mean_difference": 0.00667, "mean_absolute_difference_as_percent_of_the_mean_size": 8.4, "mean_absolute_difference_in_changes_between_members_as_percent_of_their_mean_size": 62.1}, "HSE06-D3(BJ) against r²SCAN+rVV10": {"on_each_member's_sign": {"agree": 3, "disagree": 0}, "on_each_pair's_order": {"agree": 2, "disagree": 0, "too_close_to_tell": 1}, "mean_difference": -0.0267, "mean_absolute_difference_as_percent_of_the_mean_size": 3.3, "mean_absolute_difference_in_changes_between_members_as_percent_of_their_mean_size": 24.1}, "ωB97M-V against r²SCAN+rVV10": {"on_each_member's_sign": {"agree": 3, "disagree": 0}, "on_each_pair's_order": {"agree": 1, "disagree": 0, "too_close_to_tell": 2}, "mean_difference": -0.0533, "mean_absolute_difference_as_percent_of_the_mean_size": 8.4, "mean_absolute_difference_in_changes_between_members_as_percent_of_their_mean_size": 51.7}}}, {"quantity": "the energy of the fastest reaction's top on the full layer, from the reactants, in eV", "methods_and_checks": ["Plane-wave PAW DFT on slabs in the DFT code. Learned potentials proposed the structures, r²SCAN+rVV10 converged them, and any other method is a single point on those. Energies have no zero-point terms. Each member has the fastest of its searched reactions, by transition-state theory at 250 °C and 10 Pa, so the sort can change along the series. A product can fall back until its by-product leaves, or until a further step uses it up, which is assumed to take a second. An H atom that splits off an arriving molecule on a metal is assumed not to return. The layer is one packing in a small periodic cell, on an ideal slab, and a missing molecule repeats in every cell. A real layer has a range of gaps, and boundaries and dirt, and can spread aside to make room. A co-reactant can also change it, as by hydrolysing a silane's remaining ligands. So these numbers don't say whether a real film grows. No barrier in a layer has been checked against a measurement. Forty cases on layers were searched again, from another seed and with twice the effort. In r²SCAN+rVV10, 76 bound states moved by 0.06 eV on average (5% of the binding), and three were lower by 0.2 to 0.9 eV. 126 reactions' tops moved by 0.15 eV (13% of their mean distance from the gas's level): 12 were lower by 0.2 to 1.3 eV, and 14 higher by 0.2 to 1.0. So the fastest rate at 250 °C moved over a hundredfold on 17 of 75 faces. Both searches share their potentials and their rules for sites, and can miss the same path. These are calculated steps on ideal slabs, and no forecast of whether or where a film grows, even where the methods agree. A rule that we built on such steps called 22 of 50 published cases of selective deposition rightly (44%), where always saying “no selectivity” gets 25."], "members": [{"member": "BuSH [butanethiol]", "note": "O–H* + InMe₃ → O–InMe₂* + CH₄. Somewhere on its path other bonds changed too, or an inhibitor was pushed up.", "r²SCAN+rVV10": -0.3, "rev-vdW-DF2": -0.14, "optB88-vdW": -0.29, "HSE06-D3(BJ)": -0.23, "ωB97M-V": -0.08}, {"member": "SiMe₃(NMe₂) [(dimethylamino)trimethylsilane]", "note": "O–H* + InMe₃ → O–InMe₂* + CH₄.", "r²SCAN+rVV10": -0.24, "rev-vdW-DF2": 0.12, "optB88-vdW": -0.16, "HSE06-D3(BJ)": -0.21, "ωB97M-V": -0.17}, {"member": "aniline", "note": "O–H* + InMe₃ → O–InMe₂* + CH₄. Somewhere on its path other bonds changed too, or an inhibitor was pushed up.", "r²SCAN+rVV10": 0.71, "rev-vdW-DF2": 0.97, "optB88-vdW": 0.72, "HSE06-D3(BJ)": 0.9, "ωB97M-V": 0.82}], "agreement": {"margin": 0.1, "all methods": {"on_each_member's_sign": {"agree": 1, "disagree": 1, "too_close_to_tell": 1}, "on_each_pair's_order": {"agree": 2, "disagree": 0, "too_close_to_tell": 1}}, "rev-vdW-DF2 against r²SCAN+rVV10": {"on_each_member's_sign": {"agree": 2, "disagree": 1}, "on_each_pair's_order": {"agree": 2, "disagree": 0, "too_close_to_tell": 1}, "mean_difference": 0.26, "mean_absolute_difference_as_percent_of_the_mean_size": 62.4, "mean_absolute_difference_in_changes_between_members_as_percent_of_their_mean_size": 19.8}, "optB88-vdW against r²SCAN+rVV10": {"on_each_member's_sign": {"agree": 3, "disagree": 0}, "on_each_pair's_order": {"agree": 2, "disagree": 0, "too_close_to_tell": 1}, "mean_difference": 0.0333, "mean_absolute_difference_as_percent_of_the_mean_size": 8.0, "mean_absolute_difference_in_changes_between_members_as_percent_of_their_mean_size": 6.9}, "HSE06-D3(BJ) against r²SCAN+rVV10": {"on_each_member's_sign": {"agree": 3, "disagree": 0}, "on_each_pair's_order": {"agree": 2, "disagree": 0, "too_close_to_tell": 1}, "mean_difference": 0.0967, "mean_absolute_difference_as_percent_of_the_mean_size": 23.2, "mean_absolute_difference_in_changes_between_members_as_percent_of_their_mean_size": 15.8}, "ωB97M-V against r²SCAN+rVV10": {"on_each_member's_sign": {"agree": 2, "disagree": 0, "too_close_to_tell": 1}, "on_each_pair's_order": {"agree": 2, "disagree": 0, "too_close_to_tell": 1}, "mean_difference": 0.133, "mean_absolute_difference_as_percent_of_the_mean_size": 32.0, "mean_absolute_difference_in_changes_between_members_as_percent_of_their_mean_size": 14.9}}}, {"quantity": "the whole precursor's adsorption energy on the layer with one molecule missing, in eV", "methods_and_checks": ["Plane-wave PAW DFT on slabs in the DFT code. Learned potentials proposed the structures, r²SCAN+rVV10 converged them, and any other method is a single point on those. Energies have no zero-point terms. Each member has the fastest of its searched reactions, by transition-state theory at 250 °C and 10 Pa, so the sort can change along the series. A product can fall back until its by-product leaves, or until a further step uses it up, which is assumed to take a second. An H atom that splits off an arriving molecule on a metal is assumed not to return. The layer is one packing in a small periodic cell, on an ideal slab, and a missing molecule repeats in every cell. A real layer has a range of gaps, and boundaries and dirt, and can spread aside to make room. A co-reactant can also change it, as by hydrolysing a silane's remaining ligands. So these numbers don't say whether a real film grows. No barrier in a layer has been checked against a measurement. Forty cases on layers were searched again, from another seed and with twice the effort. In r²SCAN+rVV10, 76 bound states moved by 0.06 eV on average (5% of the binding), and three were lower by 0.2 to 0.9 eV. 126 reactions' tops moved by 0.15 eV (13% of their mean distance from the gas's level): 12 were lower by 0.2 to 1.3 eV, and 14 higher by 0.2 to 1.0. So the fastest rate at 250 °C moved over a hundredfold on 17 of 75 faces. Both searches share their potentials and their rules for sites, and can miss the same path. These are calculated steps on ideal slabs, and no forecast of whether or where a film grows, even where the methods agree. A rule that we built on such steps called 22 of 50 published cases of selective deposition rightly (44%), where always saying “no selectivity” gets 25."], "members": [{"member": "BuSH [butanethiol]", "r²SCAN+rVV10": -1.05, "rev-vdW-DF2": -0.86, "optB88-vdW": -1.07, "HSE06-D3(BJ)": -1.11, "ωB97M-V": -1.12}, {"member": "SiMe₃(NMe₂) [(dimethylamino)trimethylsilane]", "r²SCAN+rVV10": -1.25, "rev-vdW-DF2": -0.92, "optB88-vdW": -1.21, "HSE06-D3(BJ)": -1.36, "ωB97M-V": -1.32}, {"member": "aniline", "r²SCAN+rVV10": -0.81, "rev-vdW-DF2": -0.62, "optB88-vdW": -0.88, "HSE06-D3(BJ)": -0.83, "ωB97M-V": -0.88}], "agreement": {"margin": 0.1, "all methods": {"on_each_member's_sign": {"agree": 3, "disagree": 0}, "on_each_pair's_order": {"agree": 2, "disagree": 0, "too_close_to_tell": 1}}, "rev-vdW-DF2 against r²SCAN+rVV10": {"on_each_member's_sign": {"agree": 3, "disagree": 0}, "on_each_pair's_order": {"agree": 2, "disagree": 0, "too_close_to_tell": 1}, "mean_difference": 0.237, "mean_absolute_difference_as_percent_of_the_mean_size": 22.8, "mean_absolute_difference_in_changes_between_members_as_percent_of_their_mean_size": 31.8}, "optB88-vdW against r²SCAN+rVV10": {"on_each_member's_sign": {"agree": 3, "disagree": 0}, "on_each_pair's_order": {"agree": 3, "disagree": 0}, "mean_difference": -0.0167, "mean_absolute_difference_as_percent_of_the_mean_size": 4.2, "mean_absolute_difference_in_changes_between_members_as_percent_of_their_mean_size": 25.0}, "HSE06-D3(BJ) against r²SCAN+rVV10": {"on_each_member's_sign": {"agree": 3, "disagree": 0}, "on_each_pair's_order": {"agree": 3, "disagree": 0}, "mean_difference": -0.0633, "mean_absolute_difference_as_percent_of_the_mean_size": 6.1, "mean_absolute_difference_in_changes_between_members_as_percent_of_their_mean_size": 20.5}, "ωB97M-V against r²SCAN+rVV10": {"on_each_member's_sign": {"agree": 3, "disagree": 0}, "on_each_pair's_order": {"agree": 3, "disagree": 0}, "mean_difference": -0.07, "mean_absolute_difference_as_percent_of_the_mean_size": 6.8, "mean_absolute_difference_in_changes_between_members_as_percent_of_their_mean_size": 0.0}}}, {"quantity": "the energy of the fastest reaction's top on the layer with one molecule missing, from the reactants, in eV", "methods_and_checks": ["Plane-wave PAW DFT on slabs in the DFT code. Learned potentials proposed the structures, r²SCAN+rVV10 converged them, and any other method is a single point on those. Energies have no zero-point terms. Each member has the fastest of its searched reactions, by transition-state theory at 250 °C and 10 Pa, so the sort can change along the series. A product can fall back until its by-product leaves, or until a further step uses it up, which is assumed to take a second. An H atom that splits off an arriving molecule on a metal is assumed not to return. The layer is one packing in a small periodic cell, on an ideal slab, and a missing molecule repeats in every cell. A real layer has a range of gaps, and boundaries and dirt, and can spread aside to make room. A co-reactant can also change it, as by hydrolysing a silane's remaining ligands. So these numbers don't say whether a real film grows. No barrier in a layer has been checked against a measurement. Forty cases on layers were searched again, from another seed and with twice the effort. In r²SCAN+rVV10, 76 bound states moved by 0.06 eV on average (5% of the binding), and three were lower by 0.2 to 0.9 eV. 126 reactions' tops moved by 0.15 eV (13% of their mean distance from the gas's level): 12 were lower by 0.2 to 1.3 eV, and 14 higher by 0.2 to 1.0. So the fastest rate at 250 °C moved over a hundredfold on 17 of 75 faces. Both searches share their potentials and their rules for sites, and can miss the same path. These are calculated steps on ideal slabs, and no forecast of whether or where a film grows, even where the methods agree. A rule that we built on such steps called 22 of 50 published cases of selective deposition rightly (44%), where always saying “no selectivity” gets 25."], "members": [{"member": "BuSH [butanethiol]", "note": "O–H* + InMe₃ → O–InMe₂* + CH₄.", "r²SCAN+rVV10": -0.32, "rev-vdW-DF2": -0.17, "optB88-vdW": -0.34, "HSE06-D3(BJ)": -0.28, "ωB97M-V": -0.14}, {"member": "SiMe₃(NMe₂) [(dimethylamino)trimethylsilane]", "note": "O–H* + InMe₃ → O–InMe₂* + CH₄.", "r²SCAN+rVV10": -0.38, "rev-vdW-DF2": -0.11, "optB88-vdW": -0.39, "HSE06-D3(BJ)": -0.4, "ωB97M-V": -0.26}, {"member": "aniline", "note": "O–H* + InMe₃ → O–InMe₂* + CH₄.", "r²SCAN+rVV10": -0.44, "rev-vdW-DF2": -0.11, "optB88-vdW": -0.37, "HSE06-D3(BJ)": -0.36, "ωB97M-V": -0.37}], "agreement": {"margin": 0.1, "all methods": {"on_each_member's_sign": {"agree": 3, "disagree": 0}, "on_each_pair's_order": {"agree": 0, "disagree": 0, "too_close_to_tell": 3}}, "rev-vdW-DF2 against r²SCAN+rVV10": {"on_each_member's_sign": {"agree": 3, "disagree": 0}, "on_each_pair's_order": {"agree": 0, "disagree": 0, "too_close_to_tell": 3}, "mean_difference": 0.25, "mean_absolute_difference_as_percent_of_the_mean_size": 65.8, "mean_absolute_difference_in_changes_between_members_as_percent_of_their_mean_size": null}, "optB88-vdW against r²SCAN+rVV10": {"on_each_member's_sign": {"agree": 3, "disagree": 0}, "on_each_pair's_order": {"agree": 0, "disagree": 0, "too_close_to_tell": 3}, "mean_difference": 0.0133, "mean_absolute_difference_as_percent_of_the_mean_size": 8.8, "mean_absolute_difference_in_changes_between_members_as_percent_of_their_mean_size": null}, "HSE06-D3(BJ) against r²SCAN+rVV10": {"on_each_member's_sign": {"agree": 3, "disagree": 0}, "on_each_pair's_order": {"agree": 0, "disagree": 0, "too_close_to_tell": 3}, "mean_difference": 0.0333, "mean_absolute_difference_as_percent_of_the_mean_size": 12.3, "mean_absolute_difference_in_changes_between_members_as_percent_of_their_mean_size": null}, "ωB97M-V against r²SCAN+rVV10": {"on_each_member's_sign": {"agree": 3, "disagree": 0}, "on_each_pair's_order": {"agree": 1, "disagree": 0, "too_close_to_tell": 2}, "mean_difference": 0.123, "mean_absolute_difference_as_percent_of_the_mean_size": 32.5, "mean_absolute_difference_in_changes_between_members_as_percent_of_their_mean_size": null}}}]}